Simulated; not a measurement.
{"series": "Adsorption of HF on amorphous HfO₂, beyond DFT", "what_changes": "how the surface is ended", "about": "These values are gathered from the members' own records, and the series may have further members that aren't given here. A pair of members is compared in the methods that have both. The methods disagree on it if two put it in opposite orders, each by more than any stated margin, and it's otherwise too close to tell if one is within that margin. Signs are counted likewise. A percentage is null where the mean size is within the margin. Agreement between methods doesn't show that they're right.", "quantities": [{"quantity": "adsorption energy, in eV", "methods_and_checks": ["Plane-wave PAW DFT, with one adsorbate in a periodic slab's cell. A learned potential proposed the poses, r²SCAN+rVV10 relaxed the best, and the other functionals took its lowest structure, which they relaxed again on metals and left as it was elsewhere, so another form may be lower in them. Each value is for the lowest structure found in which the adsorbate stays whole, counted from the clean slab and the free adsorbate, and is negative for binding. A member that reacted in every start, or in effect in its lowest structure, is missing. Reactions weren't searched for and no barrier was calculated, so a member with no remark on a lower product may be only metastable too. Members can also differ in their cell, as each one's coverage shows, and unlike surfaces in their slab's thickness and in how fully they're ended. The methods beyond DFT are single points on r²SCAN+rVV10's structures. The RPA takes the whole slab and PBEsol's orbitals, and rSE adds renormalised single excitations. A CCSD(T)-corrected value is RPA+rSE's on the slab, or failing that r²SCAN+rVV10's, plus CCSD(T)'s difference from it on a capped cluster."], "members": [{"member": "amorphous HfO₂ with 6.7 F per nm²", "note": "0.8 per nm²; F bonded to the surface's Hf at 2.19 Å, hydrogen-bonded, with 1 Hf–F bond of the slab opened, reaching below the outermost atoms; counted from a metastable form of the clean slab; the search also met a lower product of a reaction, at -1.53 eV in r²SCAN+rVV10; in r²SCAN+rVV10 its class is unchecked against measurements; in RPA+rSE its class is unchecked against measurements", "RPA+rSE": -1.02, "RPA": -0.95, "r²SCAN+rVV10": -1.16, "rev-vdW-DF2": -0.99, "RPBE-D3": -0.84, "HSE06-D3": -1.06, "ωB97M-V": -1.03}, {"member": "amorphous HfO₂ with 6.7 OH per nm²", "note": "0.8 per nm²; H bonded to the surface's O at 1.25 Å, hydrogen-bonded, with 1 F–H bond much stretched; the search also met a lower product of a reaction, at -1.55 eV in r²SCAN+rVV10; in r²SCAN+rVV10 its class is unchecked against measurements; its own record has a doubt; in RPA+rSE its class is unchecked against measurements", "RPA+rSE": -0.85, "RPA": -0.72, "r²SCAN+rVV10": -0.97, "rev-vdW-DF2": -0.91, "RPBE-D3": -0.76, "HSE06-D3": -0.95, "ωB97M-V": -0.81}], "agreement": {"margin": 0.05, "all methods": {"on_each_member's_sign": {"agree": 2, "disagree": 0}, "on_each_pair's_order": {"agree": 1, "disagree": 0}}, "RPA against RPA+rSE": {"on_each_member's_sign": {"agree": 2, "disagree": 0}, "on_each_pair's_order": {"agree": 1, "disagree": 0}, "mean_difference": 0.1, "mean_absolute_difference_as_percent_of_the_mean_size": 10.7, "mean_absolute_difference_in_changes_between_members_as_percent_of_their_mean_size": 35.3}, "r²SCAN+rVV10 against RPA+rSE": {"on_each_member's_sign": {"agree": 2, "disagree": 0}, "on_each_pair's_order": {"agree": 1, "disagree": 0}, "mean_difference": -0.13, "mean_absolute_difference_as_percent_of_the_mean_size": 13.9, "mean_absolute_difference_in_changes_between_members_as_percent_of_their_mean_size": 11.8}, "rev-vdW-DF2 against RPA+rSE": {"on_each_member's_sign": {"agree": 2, "disagree": 0}, "on_each_pair's_order": {"agree": 1, "disagree": 0}, "mean_difference": -0.015, "mean_absolute_difference_as_percent_of_the_mean_size": 4.8, "mean_absolute_difference_in_changes_between_members_as_percent_of_their_mean_size": 52.9}, "RPBE-D3 against RPA+rSE": {"on_each_member's_sign": {"agree": 2, "disagree": 0}, "on_each_pair's_order": {"agree": 1, "disagree": 0}, "mean_difference": 0.135, "mean_absolute_difference_as_percent_of_the_mean_size": 14.4, "mean_absolute_difference_in_changes_between_members_as_percent_of_their_mean_size": 52.9}, "HSE06-D3 against RPA+rSE": {"on_each_member's_sign": {"agree": 2, "disagree": 0}, "on_each_pair's_order": {"agree": 1, "disagree": 0}, "mean_difference": -0.07, "mean_absolute_difference_as_percent_of_the_mean_size": 7.5, "mean_absolute_difference_in_changes_between_members_as_percent_of_their_mean_size": 35.3}, "ωB97M-V against RPA+rSE": {"on_each_member's_sign": {"agree": 2, "disagree": 0}, "on_each_pair's_order": {"agree": 1, "disagree": 0}, "mean_difference": 0.015, "mean_absolute_difference_as_percent_of_the_mean_size": 2.7, "mean_absolute_difference_in_changes_between_members_as_percent_of_their_mean_size": 29.4}}}]}